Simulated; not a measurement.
{"material": "R-3m AgScO₂(01-12) on F-43m ZnS(110)", "family": "junctions of semiconductors and insulators", "design": {"substrate": "ZnS", "film": "AgScO2", "fit": 1}, "method": "One abrupt interface between two stoichiometric slabs in vacuum, at 0 K, with the film strained to the substrate. Indices are on the axes of each space group's standard setting. Each crystal was relaxed beforehand in r²SCAN+rVV10 in VASP. The learned potential PET-MAD ranked its faces and endings, and with D3 chose the arrangement, and but for magnetic metals and some other magnets set the film's thinning and inner displacements and each slab's far face, which DFT holds as they are. r²SCAN+rVV10 in our DFT code (PAW, 480 eV, dipole correction) relaxed up to 6 Å on each side of the interface, and the same atoms of each slab alone, for up to three pairs of endings. The values are those of the pair with the highest work of separation less the cost of its two cuts, which is the potential's less what the bare slabs gain in DFT. Band edges are those of the unstrained bulk crystals in HSE06, plus any spin–orbit shift from r²SCAN in VASP, lined up by the atoms' potentials in each slab's middle, and followed to the interface along any field there.", "check_against_measurements": {"summary": "The valence offsets were compared with published measurements on 103 pairs, whatever face was measured, and the conduction offsets on 40, many of them derived from measured gaps. They were 0.91 and 0.93 eV off (root mean square). Half of the valence offsets were within 0.38 eV, but 19 missed by over 1 eV, and the worst by 3.9 eV. Sorted afterwards, those with a face that is said to be made neutral by a partly filled plane, or with a warning of a field, did no better than predicting no change, and those with a gap of over 6 eV were about 1.2 eV off. The work and the dipole are unchecked. About a fifth of the library was added after this comparison: most of its magnets, ordered alloys and semimetals, every crystal of over 24 atoms, and those with Pr, Nd or a noble gas.", "properties": {"valence offset": {"bar": "missed, with a mean error in a change of 0.92 eV, against a bar of 0.35 and 1.76 for predicting no change", "least_change_taken_as_resolved": "0.95 eV"}, "conduction offset": {"bar": "missed, with a mean error in a change of 0.70 eV, against a bar of 0.35 and 1.42 for predicting no change", "least_change_taken_as_resolved": "0.95 eV"}}}, "known_limit": "Our DFT code often warns that a k-mesh, which is shifted off Γ, lacks the crystal's symmetry. For 107 bulk crystals with that warning, the HSE06 gaps were within 0.1 eV of VASP's. Its effect on the slabs is untested.", "warnings": ["Nothing tests how far the two crystals would react in time, or whether this interface could be grown. Other faces, endings or oxygen contents can give very different values."], "substrate": {"formula": "ZnS", "space_group": "F-43m", "lattice_lengths_A": [5.37, 5.37, 5.37], "face": "(110)", "cells_in_the_ending": 1, "outer_planes_before_relaxing": "ZnS, ZnS at 1.9 Å", "on_the_relaxed_bare_face": "each element's outermost atom lies at a depth of 0.0 Å for S and 0.6 Å for Zn", "hse06_gap_eV": 3.4, "r2scan_rvv10_gap_without_spin_orbit_coupling_eV": 2.7, "spin_orbit_coupling_included": true, "bare_ionisation_energy_eV": 6.8, "bare_electron_affinity_eV": 3.39}, "film": {"formula": "AgScO2", "space_group": "R-3m", "lattice_lengths_A": [3.199, 3.199, 18.572], "face": "(01-12)", "cells_in_the_ending": 1, "outer_planes_before_relaxing": "O, AgSc at 0.6 Å, O at 1.2 Å, O at 2.7 Å", "on_the_relaxed_bare_face": "each element's outermost atom lies at a depth of 0.0 Å for O, 0.6 Å for Ag and 0.6 Å for Sc", "note": "The lattice lengths are the unstrained crystal's, and the bare levels the strained film's.", "hse06_gap_eV": 3.52, "r2scan_rvv10_gap_without_spin_orbit_coupling_eV": 2.52, "spin_orbit_coupling_included": true, "bare_ionisation_energy_eV": 6.06, "bare_electron_affinity_eV": 2.54}, "fit": "3 cells of AgScO₂(01-12) on 3 of ZnS(110), with [01-1-1] along [1-1-2], in 61.2 Å² and 144 atoms; the film is strained by +1.8% and −3.1% in the plane and +0.2% along its normal", "values": {"valence_offset_eV": -0.2, "conduction_offset_eV": -0.09, "work_of_separation_J_per_m2": 0.6, "shortest_distance_across_A": 2.04, "interface_dipole_eV": -0.94, "alignment": "between types I and II, as the two conduction edges are nearly level"}, "standard_errors": {}, "definitions": {"valence_offset_eV": "The film's valence edge less the substrate's.", "conduction_offset_eV": "The film's conduction edge less the substrate's.", "work_of_separation_J_per_m2": "The energy to part the interface into two relaxed slabs, with the film still strained.", "shortest_distance_across_A": "The shortest distance between an atom of the substrate and one of the film.", "interface_dipole_eV": "How far joining raises the film's levels against the substrate's, from where a common vacuum level puts them."}, "search": ["the learned potential PET-MAD, with D3's dispersion, relaxed 32 placings, and has a work of separation of 0.65 J/m² for this one", "ZnS ends, before relaxing and in one cell of its face, in ZnS, ZnS at 1.9 Å", "AgScO₂ ends, before relaxing and in one cell of its face, in O, AgSc at 0.6 Å, O at 1.2 Å, O at 2.7 Å"], "other_endings": [], "bonding": "shortest distance across 2.04 Å (O–Zn, the film's atom first); contacts within 1.17 times their covalent radii and 0.7 Å of both atoms' shortest: O–Zn 3.3 per nm² at 2.04–2.05 Å, Ag–S 1.6 per nm² at 2.63 Å, Sc–S 3.3 per nm² at 2.71–2.95 Å, Ag–Zn 1.6 per nm² at 3.09 Å", "structure": {"cell_A": [[3.798, 5.37, 0.0], [-7.595, 5.37, 0.0], [0.0, 0.0, 50.4]], "symbols": "Zn S Zn S Zn S Zn S Zn S Zn S Zn S Zn S Zn S Zn S Zn S Zn S Zn S Zn S Zn S Zn S Zn S Zn S Zn S Zn S Zn S Zn S Zn S Zn S Zn S Zn S Zn S Zn S Zn S Zn S O Ag Sc O O Ag Sc O O Ag Sc O O Ag Sc O O Ag Sc O O Ag Sc O O Ag Sc O O Ag Sc O O Ag Sc O O Ag Sc O O Ag Sc O O Ag Sc O O Ag Sc O O Ag Sc O O Ag Sc O O Ag Sc O O Ag Sc O O Ag Sc O O Ag Sc O O Ag Sc O O Ag Sc O", "substrate_atoms": 60, "positions_from_the_learned_potential_A": [[-1.9, 8.44, 7.71], [-3.8, 4.12, 7.15], [-3.8, 5.37, 9.09], [-1.9, 6.71, 9.19], [-1.9, 8.07, 11.09], [-3.8, 9.42, 11.04], [-3.8, 5.37, 12.96], [-1.9, 6.71, 12.96], [-1.9, 8.06, 14.86], [-3.8, 4.03, 14.86], [-3.8, 5.37, 16.76], [-1.9, 6.71, 16.76], [-1.9, 8.06, 18.66], [-3.8, 9.4, 18.66], [-3.76, 5.36, 20.59], [-1.89, 6.74, 20.57], [-1.83, 8.13, 22.45], [-3.74, 9.44, 22.43], [-3.74, 5.59, 24.34], [-1.81, 6.89, 24.37], [1.9, 3.07, 7.71], [-3.8, 9.49, 7.15], [-3.8, 10.74, 9.09], [-5.7, 6.71, 9.19], [1.9, 2.7, 11.09], [0.0, 4.05, 11.04], [-3.8, 10.74, 12.96], [-5.7, 6.71, 12.96], [1.9, 2.69, 14.86], [-3.8, 9.4, 14.86], [0.0, 0.0, 16.76], [-5.7, 6.71, 16.76], [-5.7, 8.06, 18.66], [0.0, 4.03, 18.66], [0.01, 0.03, 20.53], [-5.66, 6.7, 20.52], [-5.65, 8.12, 22.37], [-0.07, 3.9, 22.38], [0.06, 0.37, 24.0], [-5.63, 6.9, 24.28], [-1.9, 3.07, 7.71], [-0.0, 4.12, 7.15], [0.0, 5.37, 9.09], [-1.9, 1.34, 9.19], [-1.9, 2.7, 11.09], [-3.8, 4.05, 11.04], [-0.0, 5.37, 12.96], [1.9, 6.71, 12.96], [-1.9, 2.69, 14.86], [-0.0, 4.03, 14.86], [-0.0, 5.37, 16.76], [1.9, 6.71, 16.76], [-1.9, 2.69, 18.66], [-3.8, 4.03, 18.66], [-0.03, 5.35, 20.57], [1.86, 6.69, 20.56], [-1.98, 2.53, 22.56], [-3.72, 4.08, 22.55], [-0.27, 5.18, 24.25], [1.77, 6.48, 24.4], [1.89, 3.06, 43.25], [3.04, 4.68, 42.71], [-5.08, 6.63, 42.67], [0.43, 0.98, 42.28], [-4.97, 6.77, 40.65], [-3.82, 8.4, 40.09], [0.59, 1.21, 40.17], [-6.46, 4.66, 39.58], [0.85, 1.57, 38.1], [2.0, 3.22, 37.51], [-6.23, 5.01, 37.51], [3.15, 4.86, 36.92], [-5.94, 5.39, 35.44], [-4.79, 7.04, 34.85], [3.44, 5.24, 34.85], [-3.64, 8.68, 34.26], [-5.14, 3.84, 32.78], [1.07, 1.9, 32.19], [-3.36, 9.06, 32.19], [2.22, 3.54, 31.6], [-3.15, 9.37, 30.1], [-5.79, 5.62, 29.63], [2.45, 3.84, 29.56], [-4.62, 7.23, 29.07], [-2.53, 7.75, 27.45], [-5.06, 3.96, 26.98], [-4.62, 7.33, 27.01], [0.98, 2.0, 26.99], [-0.64, 4.85, 43.25], [0.51, 6.47, 42.71], [-0.01, 3.04, 42.67], [-2.1, 2.77, 42.28], [0.09, 3.19, 40.65], [1.25, 4.82, 40.09], [-1.94, 3.0, 40.17], [-1.4, 1.08, 39.58], [-1.68, 3.36, 38.1], [-0.53, 5.01, 37.51], [-1.16, 1.43, 37.51], [0.62, 6.65, 36.92], [-0.88, 1.81, 35.44], [0.27, 3.46, 34.85], [0.9, 7.03, 34.85], [1.42, 5.1, 34.26], [-0.08, 0.26, 32.78], [-1.46, 3.69, 32.19], [1.7, 5.48, 32.19], [-0.31, 5.33, 31.6], [1.98, 5.81, 30.11], [-0.7, 2.11, 29.59], [-0.02, 5.77, 29.52], [0.41, 3.79, 29.08], [2.63, 3.99, 27.36], [-0.06, 0.3, 27.1], [0.61, 3.95, 27.06], [-1.0, 4.23, 25.88], [-3.17, 6.64, 43.25], [-2.02, 8.26, 42.71], [-2.54, 4.84, 42.67], [-4.63, 4.56, 42.28], [-2.44, 4.98, 40.65], [-1.29, 6.61, 40.09], [-4.48, 4.79, 40.17], [-3.93, 2.87, 39.58], [-4.21, 5.16, 38.1], [-3.06, 6.8, 37.51], [-3.69, 3.22, 37.51], [-1.91, 8.44, 36.92], [-3.41, 3.6, 35.44], [-2.26, 5.25, 34.85], [-1.63, 8.82, 34.85], [-1.11, 6.89, 34.26], [-2.61, 2.05, 32.78], [-3.99, 5.48, 32.19], [-0.83, 7.27, 32.19], [-2.84, 7.12, 31.6], [-0.6, 7.66, 30.12], [-3.2, 3.9, 29.52], [-2.61, 7.44, 29.53], [-2.03, 5.51, 28.91], [0.22, 6.06, 27.49], [-2.33, 2.4, 26.68], [-1.78, 5.92, 26.87], [-3.79, 5.49, 26.37]], "relaxed_positions_A": [[-1.9, 8.44, 7.71], [-3.8, 4.12, 7.15], [-3.8, 5.37, 9.09], [-1.9, 6.71, 9.19], [-1.9, 8.07, 11.09], [-3.8, 9.42, 11.04], [-3.8, 5.37, 12.96], [-1.9, 6.71, 12.96], [-1.9, 8.06, 14.86], [-3.8, 4.03, 14.86], [-3.8, 5.37, 16.76], [-1.9, 6.71, 16.76], [-1.9, 8.06, 18.66], [-3.8, 9.4, 18.66], [-3.76, 5.35, 20.59], [-1.89, 6.74, 20.57], [-1.83, 8.14, 22.44], [-3.75, 9.45, 22.44], [-3.74, 5.59, 24.33], [-1.82, 6.9, 24.36], [1.9, 3.07, 7.71], [-3.8, 9.49, 7.15], [-3.8, 10.74, 9.09], [-5.7, 6.71, 9.19], [1.9, 2.7, 11.09], [0.0, 4.05, 11.04], [-3.8, 10.74, 12.96], [-5.7, 6.71, 12.96], [1.9, 2.69, 14.86], [-3.8, 9.4, 14.86], [0.0, 0.0, 16.76], [-5.7, 6.71, 16.76], [-5.7, 8.06, 18.66], [0.0, 4.03, 18.66], [0.01, 0.04, 20.52], [-5.66, 6.71, 20.53], [-5.65, 8.12, 22.37], [-0.07, 3.9, 22.39], [0.05, 0.38, 24.02], [-5.63, 6.9, 24.29], [-1.9, 3.07, 7.71], [-0.0, 4.12, 7.15], [0.0, 5.37, 9.09], [-1.9, 1.34, 9.19], [-1.9, 2.7, 11.09], [-3.8, 4.05, 11.04], [0.0, 5.37, 12.96], [1.9, 6.71, 12.96], [-1.9, 2.69, 14.86], [0.0, 4.03, 14.86], [0.0, 5.37, 16.76], [1.9, 6.71, 16.76], [-1.9, 2.69, 18.66], [-3.8, 4.03, 18.66], [-0.03, 5.35, 20.56], [1.86, 6.69, 20.56], [-1.98, 2.53, 22.55], [-3.73, 4.07, 22.56], [-0.28, 5.19, 24.24], [1.76, 6.48, 24.42], [1.88, 3.03, 43.26], [3.03, 4.66, 42.72], [-5.09, 6.6, 42.68], [0.41, 0.96, 42.29], [-4.99, 6.75, 40.66], [-3.83, 8.38, 40.1], [0.57, 1.18, 40.18], [-6.48, 4.64, 39.58], [0.84, 1.55, 38.11], [1.99, 3.2, 37.52], [-6.24, 4.98, 37.52], [3.13, 4.84, 36.93], [-5.96, 5.37, 35.45], [-4.81, 7.01, 34.86], [3.42, 5.22, 34.86], [-3.66, 8.65, 34.27], [-5.16, 3.82, 32.79], [1.05, 1.88, 32.2], [-3.38, 9.04, 32.2], [2.2, 3.52, 31.61], [-3.16, 9.36, 30.12], [-5.79, 5.61, 29.63], [2.45, 3.84, 29.56], [-4.63, 7.23, 29.08], [-2.52, 7.75, 27.46], [-5.04, 3.94, 26.98], [-4.61, 7.33, 27.02], [0.99, 2.01, 27.0], [-0.66, 4.82, 43.26], [0.49, 6.45, 42.72], [-0.03, 3.02, 42.68], [-2.12, 2.75, 42.29], [0.07, 3.17, 40.66], [1.23, 4.8, 40.1], [-1.96, 2.97, 40.18], [-1.42, 1.06, 39.58], [-1.69, 3.34, 38.11], [-0.55, 4.99, 37.52], [-1.18, 1.4, 37.52], [0.6, 6.63, 36.93], [-0.89, 1.79, 35.45], [0.25, 3.43, 34.86], [0.89, 7.01, 34.86], [1.4, 5.07, 34.27], [-0.09, 0.23, 32.79], [-1.48, 3.67, 32.2], [1.69, 5.46, 32.2], [-0.33, 5.31, 31.61], [1.98, 5.81, 30.13], [-0.71, 2.11, 29.59], [-0.02, 5.76, 29.52], [0.41, 3.79, 29.07], [2.64, 3.99, 27.37], [-0.05, 0.31, 27.1], [0.62, 3.96, 27.05], [-1.0, 4.24, 25.89], [-3.19, 6.61, 43.26], [-2.04, 8.24, 42.72], [-2.56, 4.81, 42.68], [-4.65, 4.54, 42.29], [-2.46, 4.96, 40.66], [-1.3, 6.59, 40.1], [-4.49, 4.76, 40.18], [-3.95, 2.85, 39.58], [-4.23, 5.13, 38.11], [-3.08, 6.78, 37.52], [-3.71, 3.19, 37.52], [-1.93, 8.42, 36.93], [-3.43, 3.58, 35.45], [-2.28, 5.22, 34.86], [-1.64, 8.8, 34.86], [-1.13, 6.86, 34.27], [-2.63, 2.02, 32.79], [-4.01, 5.46, 32.2], [-0.84, 7.25, 32.2], [-2.86, 7.1, 31.61], [-0.6, 7.66, 30.13], [-3.21, 3.88, 29.5], [-2.61, 7.44, 29.53], [-2.03, 5.51, 28.92], [0.22, 6.07, 27.5], [-2.34, 2.43, 26.68], [-1.78, 5.9, 26.88], [-3.79, 5.48, 26.38]], "largest_force_eV_per_A": 0.051}, "run_times": ["structure search with the learned potential PET-MAD and D3 (144 atoms): 228 s on 16 vCPUs (AMD EPYC).", "r²SCAN+rVV10 potentials and edges of a bulk crystal in our DFT code, 2 runs (2 to 4 atoms): 4 to 5 s each on 16 vCPUs (AMD EPYC).", "HSE06 band edges of a bulk crystal in our DFT code, 2 runs (2 to 4 atoms): 9 s each on 16 vCPUs (AMD EPYC, Intel Xeon).", "r²SCAN+rVV10 relaxation of a slab in our DFT code, 3 runs (60 to 144 atoms): 32 to 178 s each on 16 vCPUs (AMD EPYC, Intel Xeon).", "r²SCAN+rVV10 single point of a slab in our DFT code, 3 runs (60 to 144 atoms): 17 to 233 s each on 16 vCPUs (AMD EPYC, Intel Xeon)."]}